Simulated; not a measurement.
{"material": "P2₁/m HfS₃(001) on R-3m NaYS₂(0001)", "family": "junctions of semiconductors and insulators", "design": {"substrate": "NaYS2", "film": "HfS3", "fit": 1}, "method": "One abrupt interface between two stoichiometric slabs in vacuum, at 0 K, with the film strained to the substrate. Indices are on the axes of each space group's standard setting. Each crystal was relaxed beforehand in r²SCAN+rVV10 in VASP. The learned potential PET-MAD ranked its faces and endings, and with D3 chose the arrangement, and but for magnetic metals and some other magnets set the film's thinning and inner displacements and each slab's far face, which DFT holds as they are. r²SCAN+rVV10 in our DFT code (PAW, 480 eV, dipole correction) relaxed up to 6 Å on each side of the interface, and the same atoms of each slab alone, for up to three pairs of endings. The values are those of the pair with the highest work of separation less the cost of its two cuts, which is the potential's less what the bare slabs gain in DFT. Band edges are those of the unstrained bulk crystals in HSE06, plus any spin–orbit shift from r²SCAN in VASP, lined up by the atoms' potentials in each slab's middle, and followed to the interface along any field there.", "check_against_measurements": {"summary": "The valence offsets were compared with published measurements on 103 pairs, whatever face was measured, and the conduction offsets on 40, many of them derived from measured gaps. They were 0.91 and 0.93 eV off (root mean square). Half of the valence offsets were within 0.38 eV, but 19 missed by over 1 eV, and the worst by 3.9 eV. Sorted afterwards, those with a face that is said to be made neutral by a partly filled plane, or with a warning of a field, did no better than predicting no change, and those with a gap of over 6 eV were about 1.2 eV off. The work and the dipole are unchecked. About a fifth of the library was added after this comparison: most of its magnets, ordered alloys and semimetals, every crystal of over 24 atoms, and those with Pr, Nd or a noble gas.", "properties": {"valence offset": {"bar": "missed, with a mean error in a change of 0.92 eV, against a bar of 0.35 and 1.76 for predicting no change", "least_change_taken_as_resolved": "0.95 eV"}, "conduction offset": {"bar": "missed, with a mean error in a change of 0.70 eV, against a bar of 0.35 and 1.42 for predicting no change", "least_change_taken_as_resolved": "0.95 eV"}}}, "known_limit": "Our DFT code often warns that a k-mesh, which is shifted off Γ, lacks the crystal's symmetry. For 107 bulk crystals with that warning, the HSE06 gaps were within 0.1 eV of VASP's. Its effect on the slabs is untested.", "warnings": ["Nothing tests how far the two crystals would react in time, or whether this interface could be grown. Other faces, endings or oxygen contents can give very different values."], "caution": "Some of these results are doubtful; see the notes after them.", "substrate": {"formula": "NaYS2", "space_group": "R-3m", "lattice_lengths_A": [3.959, 3.959, 19.667], "face": "(0001)", "cells_in_the_ending": 2, "outer_planes_before_relaxing": "Na, S₂ at 1.8 Å", "on_the_relaxed_bare_face": "each element's outermost atom lies at a depth of 0.0 Å for Na, 1.3 Å for S and 2.9 Å for Y", "hse06_gap_eV": 3.18, "r2scan_rvv10_gap_without_spin_orbit_coupling_eV": 2.63, "spin_orbit_coupling_included": true, "bare_ionisation_energy_eV": 3.84, "bare_electron_affinity_eV": 0.65}, "film": {"formula": "HfS3", "space_group": "P2_1/m", "lattice_lengths_A": [5.096, 3.591, 8.996], "face": "(001)", "cells_in_the_ending": 1, "outer_planes_before_relaxing": "S₂, Hf at 1.6 Å, S at 2.5 Å", "on_the_relaxed_bare_face": "each element's outermost atom lies at a depth of 0.0 Å for S and 1.6 Å for Hf", "note": "The lattice lengths are the unstrained crystal's, and the bare levels the strained film's.", "hse06_gap_eV": 1.94, "r2scan_rvv10_gap_without_spin_orbit_coupling_eV": 1.41, "spin_orbit_coupling_included": true, "bare_ionisation_energy_eV": 6.44, "bare_electron_affinity_eV": 4.5}, "fit": "6 cells of HfS₃(001) on 8 of NaYS₂(0001), with [010] along [1-100], in 108.6 Å² and 240 atoms; the film is strained by +3.6% and −4.5% in the plane and +1.3% along its normal", "values": {"valence_offset_eV": -1.28, "conduction_offset_eV": -2.53, "work_of_separation_J_per_m2": 0.31, "shortest_distance_across_A": 2.88, "interface_dipole_eV": 1.32, "alignment": "staggered (type II), with the lower conduction edge in HfS₃ and the higher valence edge in NaYS₂"}, "standard_errors": {}, "definitions": {"valence_offset_eV": "The film's valence edge less the substrate's.", "conduction_offset_eV": "The film's conduction edge less the substrate's.", "work_of_separation_J_per_m2": "The energy to part the interface into two relaxed slabs, with the film still strained.", "shortest_distance_across_A": "The shortest distance between an atom of the substrate and one of the film.", "interface_dipole_eV": "How far joining raises the film's levels against the substrate's, from where a common vacuum level puts them."}, "search": ["the learned potential PET-MAD, with D3's dispersion, relaxed 32 placings, and has a work of separation of 0.51 J/m² for this one", "NaYS₂(0001) is made neutral by a partly filled outer plane, and ends, before relaxing and in 2 cells of its face, in Na, S₂ at 1.8 Å", "HfS₃ ends, before relaxing and in one cell of its face, in S₂, Hf at 1.6 Å, S at 2.5 Å"], "other_endings": [], "bonding": "shortest distance across 2.88 Å (S–Na, the film's atom first); contacts within 1.17 times their covalent radii and 0.7 Å of both atoms' shortest: S–Na 5.5 per nm² at 2.88–3.04 Å", "structure": {"cell_A": [[-5.938, -3.428, 0.0], [7.917, -13.713, 0.0], [0.0, 0.0, 60.48]], "symbols": "Na S S Y Y S S Na Na S S Y Y S S Na Na S S Y Y S S Na Na S S Y Y S S Na Na S S Y Y S S Na Na S S Y Y S S Na Na S S Y Y S S Na Na S S Y Y S S Na Na S S Y Y S S Na Na S S Y Y S S Na Na S S Y Y S S Na Na S S Y Y S S Na S S Hf S S Hf S S S S Hf S S Hf S S S S Hf S S Hf S S S S Hf S S Hf S S S S Hf S S Hf S S S S Hf S S Hf S S S S Hf S S Hf S S S S Hf S S Hf S S S S Hf S S Hf S S S S Hf S S Hf S S S S Hf S S Hf S S S S Hf S S Hf S S S S Hf S S Hf S S S S Hf S S Hf S S S S Hf S S Hf S S S S Hf S S Hf S S S S Hf S S Hf S S S S Hf S S Hf S S", "substrate_atoms": 96, "positions_from_the_learned_potential_A": [[1.95, -10.3, 7.6], [0.01, -11.42, 9.01], [3.94, -11.44, 8.95], [3.98, -9.13, 10.46], [1.96, -12.58, 10.53], [2.0, -10.27, 12.0], [5.92, -10.3, 12.01], [3.96, -11.43, 13.78], [-0.0, -11.43, 13.78], [1.98, -12.57, 15.54], [3.96, -9.14, 15.54], [5.94, -10.28, 17.06], [1.98, -10.28, 17.06], [3.96, -11.43, 18.57], [-0.0, -11.43, 18.57], [3.96, -9.14, 20.34], [1.98, -12.57, 20.34], [1.96, -10.3, 22.05], [0.03, -13.71, 22.05], [-0.02, -11.44, 23.62], [3.98, -11.42, 23.56], [3.94, -9.15, 25.04], [1.99, -12.55, 25.08], [1.98, -10.29, 26.59], [-0.03, -6.87, 7.6], [-1.97, -7.99, 9.01], [1.96, -8.01, 8.95], [2.0, -5.71, 10.46], [-0.02, -9.15, 10.53], [0.02, -6.84, 12.0], [3.94, -6.87, 12.01], [1.98, -8.0, 13.78], [-1.98, -8.0, 13.78], [-0.0, -9.14, 15.54], [1.98, -5.71, 15.54], [3.96, -6.86, 17.06], [-0.0, -6.86, 17.06], [1.98, -8.0, 18.57], [-1.98, -8.0, 18.57], [1.98, -5.71, 20.34], [-0.0, -9.14, 20.34], [-0.02, -6.86, 22.06], [-1.96, -10.27, 22.05], [-2.0, -8.01, 23.63], [2.0, -7.99, 23.56], [1.97, -5.73, 25.06], [0.02, -9.14, 25.08], [0.01, -6.89, 26.58], [-2.01, -3.45, 7.6], [-3.95, -4.56, 9.01], [-0.02, -4.58, 8.95], [0.02, -2.28, 10.46], [-2.0, -5.73, 10.53], [-1.96, -3.41, 12.0], [1.96, -3.44, 12.01], [-0.0, -4.57, 13.78], [-3.96, -4.57, 13.78], [-1.98, -5.71, 15.54], [-0.0, -2.29, 15.54], [1.98, -3.43, 17.06], [-1.98, -3.43, 17.06], [-0.0, -4.57, 18.57], [-3.96, -4.57, 18.57], [-0.0, -2.29, 20.34], [-1.98, -5.71, 20.34], [-2.0, -3.44, 22.07], [-3.94, -6.84, 22.07], [-3.97, -4.58, 23.65], [0.02, -4.56, 23.59], [-0.01, -2.29, 25.09], [-1.95, -5.7, 25.11], [-1.97, -3.42, 26.69], [3.93, -13.73, 7.6], [1.99, -14.85, 9.01], [5.92, -14.87, 8.95], [5.96, -12.56, 10.46], [3.94, -16.01, 10.53], [3.98, -13.7, 12.0], [7.89, -13.73, 12.01], [5.94, -14.86, 13.78], [1.98, -14.86, 13.78], [3.96, -16.0, 15.54], [5.94, -12.57, 15.54], [7.92, -13.71, 17.06], [3.96, -13.71, 17.06], [5.94, -14.86, 18.57], [1.98, -14.86, 18.57], [5.94, -12.57, 20.34], [3.96, -16.0, 20.34], [3.94, -13.73, 22.06], [-5.91, -3.42, 22.07], [1.96, -14.87, 23.63], [-1.96, -1.14, 23.59], [5.92, -12.57, 25.05], [3.99, -15.98, 25.11], [3.93, -13.68, 26.57], [2.59, -4.79, 52.88], [4.18, -7.56, 52.87], [3.22, -9.32, 51.27], [1.9, -7.04, 50.44], [4.71, -8.47, 49.39], [3.38, -6.18, 48.56], [2.43, -7.95, 46.97], [1.38, -6.14, 46.95], [4.62, -8.3, 43.87], [3.57, -6.5, 43.85], [2.62, -8.27, 42.26], [1.29, -5.98, 41.41], [4.1, -7.41, 40.37], [2.77, -5.12, 39.53], [1.82, -6.89, 37.94], [3.41, -9.66, 37.92], [4.01, -7.24, 34.84], [2.96, -5.45, 34.82], [2.01, -7.21, 33.23], [3.33, -9.5, 32.38], [3.49, -6.35, 31.34], [4.81, -8.64, 30.52], [1.22, -5.82, 28.93], [2.8, -8.59, 28.91], [-0.05, -0.22, 52.88], [1.54, -2.99, 52.87], [0.58, -4.75, 51.27], [-0.74, -2.47, 50.44], [2.07, -3.9, 49.39], [0.75, -1.61, 48.56], [-0.21, -3.38, 46.97], [-1.26, -1.57, 46.95], [1.98, -3.73, 43.87], [0.93, -1.93, 43.85], [-0.02, -3.7, 42.26], [-1.35, -1.41, 41.41], [1.46, -2.84, 40.37], [0.14, -0.55, 39.53], [-0.82, -2.32, 37.94], [0.77, -5.09, 37.92], [1.37, -2.67, 34.84], [0.32, -0.87, 34.82], [-0.63, -2.64, 33.23], [0.69, -4.92, 32.39], [0.85, -1.79, 31.34], [2.17, -4.06, 30.52], [-1.44, -1.25, 28.9], [0.16, -4.03, 28.91], [5.23, -9.37, 52.88], [6.82, -12.13, 52.87], [5.86, -13.9, 51.27], [4.54, -11.61, 50.44], [7.34, -13.04, 49.39], [6.02, -10.75, 48.56], [5.07, -12.52, 46.97], [4.02, -10.72, 46.95], [7.26, -12.87, 43.87], [6.21, -11.07, 43.85], [5.26, -12.84, 42.26], [3.93, -10.55, 41.41], [6.74, -11.98, 40.37], [5.41, -9.69, 39.53], [4.46, -11.46, 37.94], [6.05, -14.23, 37.92], [6.65, -11.82, 34.84], [5.6, -10.02, 34.82], [4.64, -11.78, 33.23], [5.97, -14.07, 32.39], [6.13, -10.93, 31.34], [7.46, -13.21, 30.52], [3.85, -10.4, 28.91], [5.44, -13.16, 28.94], [-0.38, -6.51, 52.88], [1.21, -9.28, 52.87], [0.25, -11.04, 51.27], [-1.07, -8.75, 50.44], [1.74, -10.18, 49.39], [0.42, -7.89, 48.56], [-0.54, -9.66, 46.97], [-1.59, -7.86, 46.95], [1.65, -10.02, 43.87], [0.6, -8.22, 43.85], [-0.35, -9.98, 42.26], [-1.68, -7.7, 41.41], [1.13, -9.12, 40.37], [-0.19, -6.84, 39.53], [-1.15, -8.6, 37.94], [0.44, -11.37, 37.92], [1.04, -8.96, 34.84], [-0.01, -7.16, 34.82], [-0.96, -8.93, 33.23], [0.35, -11.21, 32.39], [0.52, -8.07, 31.34], [1.84, -10.35, 30.52], [-1.77, -7.52, 28.89], [-0.17, -10.31, 28.92], [-3.02, -1.94, 52.88], [-1.43, -4.71, 52.87], [-2.39, -6.47, 51.27], [-3.71, -4.18, 50.44], [-0.9, -5.61, 49.39], [-2.22, -3.32, 48.56], [-3.18, -5.09, 46.97], [-4.22, -3.29, 46.95], [-0.99, -5.44, 43.87], [-2.04, -3.65, 43.85], [-2.99, -5.41, 42.26], [-4.32, -3.13, 41.41], [-1.51, -4.55, 40.37], [-2.83, -2.27, 39.53], [-3.79, -4.03, 37.94], [-2.2, -6.8, 37.92], [-1.6, -4.39, 34.84], [-2.65, -2.59, 34.82], [-3.6, -4.36, 33.23], [-2.29, -6.64, 32.39], [-2.12, -3.5, 31.34], [-0.8, -5.78, 30.53], [-4.4, -2.98, 28.92], [-2.82, -5.72, 28.92], [2.26, -11.08, 52.88], [3.85, -13.85, 52.87], [2.89, -15.61, 51.27], [1.57, -13.32, 50.44], [4.38, -14.75, 49.39], [3.06, -12.47, 48.56], [2.1, -14.23, 46.97], [1.05, -12.43, 46.95], [4.29, -14.59, 43.87], [3.24, -12.79, 43.85], [2.29, -14.56, 42.26], [0.96, -12.27, 41.41], [3.77, -13.7, 40.37], [2.44, -11.41, 39.53], [1.49, -13.18, 37.94], [3.08, -15.94, 37.92], [3.68, -13.53, 34.84], [2.63, -11.73, 34.82], [1.68, -13.5, 33.23], [2.99, -15.79, 32.39], [3.16, -12.64, 31.34], [4.48, -14.93, 30.53], [0.88, -12.11, 28.91], [2.48, -14.89, 28.89]], "relaxed_positions_A": [[1.95, -10.3, 7.6], [0.01, -11.42, 9.01], [3.94, -11.44, 8.95], [3.98, -9.13, 10.46], [1.96, -12.58, 10.53], [2.0, -10.27, 12.0], [5.92, -10.3, 12.01], [3.96, -11.43, 13.78], [0.0, -11.43, 13.78], [1.98, -12.57, 15.54], [3.96, -9.14, 15.54], [5.94, -10.28, 17.06], [1.98, -10.28, 17.06], [3.96, -11.43, 18.57], [0.0, -11.43, 18.57], [3.96, -9.14, 20.34], [1.98, -12.57, 20.34], [1.96, -10.29, 22.09], [0.02, -13.71, 22.09], [-0.03, -11.44, 23.62], [3.98, -11.42, 23.59], [3.95, -9.15, 25.1], [1.98, -12.56, 25.12], [1.98, -10.28, 26.51], [-0.03, -6.87, 7.6], [-1.97, -7.99, 9.01], [1.96, -8.01, 8.95], [2.0, -5.71, 10.46], [-0.02, -9.15, 10.53], [0.02, -6.84, 12.0], [3.94, -6.87, 12.01], [1.98, -8.0, 13.78], [-1.98, -8.0, 13.78], [0.0, -9.14, 15.54], [1.98, -5.71, 15.54], [3.96, -6.86, 17.06], [0.0, -6.86, 17.06], [1.98, -8.0, 18.57], [-1.98, -8.0, 18.57], [1.98, -5.71, 20.34], [0.0, -9.14, 20.34], [-0.02, -6.86, 22.1], [-1.97, -10.27, 22.09], [-2.0, -8.01, 23.64], [2.0, -7.99, 23.59], [1.98, -5.72, 25.11], [0.01, -9.15, 25.12], [0.03, -6.9, 26.52], [-2.01, -3.45, 7.6], [-3.95, -4.56, 9.01], [-0.02, -4.58, 8.95], [0.02, -2.28, 10.46], [-2.0, -5.73, 10.53], [-1.96, -3.41, 12.0], [1.96, -3.44, 12.01], [0.0, -4.57, 13.78], [-3.96, -4.57, 13.78], [-1.98, -5.71, 15.54], [0.0, -2.29, 15.54], [1.98, -3.43, 17.06], [-1.98, -3.43, 17.06], [0.0, -4.57, 18.57], [-3.96, -4.57, 18.57], [0.0, -2.29, 20.34], [-1.98, -5.71, 20.34], [-2.0, -3.44, 22.12], [-3.95, -6.84, 22.11], [-3.98, -4.58, 23.67], [0.02, -4.56, 23.61], [-0.01, -2.29, 25.12], [-1.97, -5.71, 25.17], [-1.96, -3.42, 26.61], [3.93, -13.73, 7.6], [1.99, -14.85, 9.01], [5.92, -14.87, 8.95], [5.96, -12.56, 10.46], [3.94, -16.01, 10.53], [3.98, -13.7, 12.0], [7.89, -13.73, 12.01], [5.94, -14.86, 13.78], [1.98, -14.86, 13.78], [3.96, -16.0, 15.54], [5.94, -12.57, 15.54], [7.92, -13.71, 17.06], [3.96, -13.71, 17.06], [5.94, -14.86, 18.57], [1.98, -14.86, 18.57], [5.94, -12.57, 20.34], [3.96, -16.0, 20.34], [3.94, -13.73, 22.1], [-5.92, -3.43, 22.11], [1.96, -14.87, 23.64], [-1.96, -1.14, 23.61], [5.93, -12.57, 25.11], [3.97, -15.99, 25.17], [3.94, -13.67, 26.52], [2.59, -4.79, 52.87], [4.18, -7.56, 52.86], [3.22, -9.32, 51.27], [1.9, -7.03, 50.43], [4.71, -8.47, 49.39], [3.39, -6.18, 48.55], [2.43, -7.94, 46.96], [1.39, -6.14, 46.94], [4.63, -8.3, 43.86], [3.58, -6.5, 43.84], [2.62, -8.27, 42.25], [1.3, -5.98, 41.4], [4.1, -7.41, 40.36], [2.78, -5.12, 39.52], [1.82, -6.89, 37.93], [3.42, -9.66, 37.91], [4.01, -7.24, 34.83], [2.97, -5.44, 34.81], [2.01, -7.21, 33.22], [3.33, -9.49, 32.38], [3.49, -6.35, 31.33], [4.81, -8.64, 30.5], [1.23, -5.83, 28.92], [2.81, -8.58, 28.89], [-0.05, -0.22, 52.87], [1.54, -2.99, 52.86], [0.58, -4.75, 51.27], [-0.74, -2.46, 50.43], [2.07, -3.9, 49.39], [0.75, -1.61, 48.55], [-0.21, -3.37, 46.96], [-1.25, -1.57, 46.94], [1.99, -3.73, 43.86], [0.94, -1.93, 43.84], [-0.02, -3.7, 42.25], [-1.34, -1.41, 41.4], [1.46, -2.84, 40.36], [0.14, -0.55, 39.52], [-0.82, -2.32, 37.93], [0.78, -5.08, 37.91], [1.38, -2.67, 34.83], [0.33, -0.87, 34.81], [-0.63, -2.64, 33.22], [0.69, -4.92, 32.38], [0.85, -1.78, 31.33], [2.17, -4.06, 30.5], [-1.43, -1.25, 28.88], [0.17, -4.02, 28.88], [5.23, -9.36, 52.87], [6.82, -12.13, 52.86], [5.86, -13.89, 51.27], [4.54, -11.61, 50.43], [7.35, -13.04, 49.39], [6.03, -10.75, 48.55], [5.07, -12.52, 46.96], [4.03, -10.71, 46.94], [7.26, -12.87, 43.86], [6.22, -11.07, 43.84], [5.26, -12.84, 42.25], [3.94, -10.55, 41.4], [6.74, -11.98, 40.36], [5.42, -9.69, 39.52], [4.46, -11.46, 37.93], [6.06, -14.23, 37.91], [6.65, -11.81, 34.83], [5.6, -10.01, 34.81], [4.65, -11.78, 33.22], [5.97, -14.07, 32.38], [6.14, -10.92, 31.33], [7.46, -13.21, 30.5], [3.86, -10.4, 28.89], [5.45, -13.15, 28.92], [-0.38, -6.51, 52.87], [1.21, -9.27, 52.86], [0.25, -11.04, 51.27], [-1.07, -8.75, 50.43], [1.74, -10.18, 49.39], [0.42, -7.89, 48.55], [-0.54, -9.66, 46.96], [-1.58, -7.86, 46.94], [1.66, -10.01, 43.86], [0.61, -8.21, 43.84], [-0.35, -9.98, 42.25], [-1.67, -7.69, 41.4], [1.13, -9.12, 40.36], [-0.19, -6.83, 39.52], [-1.15, -8.6, 37.93], [0.45, -11.37, 37.91], [1.05, -8.96, 34.83], [-0.0, -7.16, 34.81], [-0.96, -8.92, 33.22], [0.36, -11.21, 32.38], [0.52, -8.06, 31.33], [1.84, -10.35, 30.5], [-1.77, -7.52, 28.87], [-0.17, -10.3, 28.89], [-3.02, -1.93, 52.87], [-1.42, -4.7, 52.86], [-2.38, -6.46, 51.27], [-3.7, -4.18, 50.43], [-0.9, -5.61, 49.39], [-2.22, -3.32, 48.55], [-3.18, -5.09, 46.96], [-4.22, -3.28, 46.94], [-0.98, -5.44, 43.86], [-2.03, -3.64, 43.84], [-2.99, -5.41, 42.25], [-4.31, -3.12, 41.4], [-1.51, -4.55, 40.36], [-2.83, -2.26, 39.52], [-3.79, -4.03, 37.93], [-2.19, -6.8, 37.91], [-1.59, -4.38, 34.83], [-2.64, -2.59, 34.81], [-3.6, -4.35, 33.22], [-2.28, -6.64, 32.38], [-2.11, -3.49, 31.33], [-0.8, -5.78, 30.5], [-4.39, -2.99, 28.9], [-2.81, -5.72, 28.9], [2.26, -11.08, 52.87], [3.85, -13.84, 52.86], [2.89, -15.61, 51.27], [1.57, -13.32, 50.43], [4.38, -14.75, 49.39], [3.06, -12.46, 48.55], [2.1, -14.23, 46.96], [1.06, -12.43, 46.94], [4.3, -14.58, 43.86], [3.25, -12.79, 43.84], [2.29, -14.55, 42.25], [0.97, -12.27, 41.4], [3.77, -13.69, 40.36], [2.45, -11.41, 39.52], [1.49, -13.17, 37.93], [3.09, -15.94, 37.91], [3.68, -13.53, 34.83], [2.64, -11.73, 34.81], [1.68, -13.5, 33.22], [3.0, -15.78, 32.38], [3.16, -12.64, 31.33], [4.48, -14.93, 30.5], [0.88, -12.12, 28.89], [2.49, -14.89, 28.87]], "largest_force_eV_per_A": 0.023}, "notes_on_the_results": {"warnings": ["NaYS₂'s bare levels, and so the dipole, are those of its partly filled plane, and may be far from a real surface's. So may the line-up, where the crystals hardly bond."]}, "run_times": ["structure search with the learned potential PET-MAD and D3 (240 atoms): 331 s on 16 vCPUs (AMD EPYC).", "r²SCAN+rVV10 potentials and edges of a bulk crystal in our DFT code, 2 runs (4 to 8 atoms): 6 to 7 s each on 16 vCPUs (AMD EPYC, Intel Xeon).", "HSE06 band edges of a bulk crystal in our DFT code, 2 runs (4 to 8 atoms): 6 to 13 s each on 16 vCPUs (AMD EPYC, Intel Xeon).", "r²SCAN+rVV10 relaxation of a slab in our DFT code, 3 runs (96 to 240 atoms): 57 to 3,204 s each on 16 vCPUs (AMD EPYC, Intel Xeon).", "r²SCAN+rVV10 single point of a slab in our DFT code (240 atoms): 460 s on 60 vCPUs (Intel Xeon).", "r²SCAN+rVV10 single point of a slab in our DFT code, 2 runs (96 to 144 atoms): 125 to 155 s each on 16 vCPUs (AMD EPYC, Intel Xeon)."]}